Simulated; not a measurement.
{"formula": "BaPd2O3", "space_group": "I4_1/amd", "property": "surface energy and band edges", "of": {"face": "(1 0 1)", "terminations": ["2 O, with 3 Pd at 0.66 Å beneath it as cut", "BaO, with Pd at 0.64 Å beneath it as cut"]}, "method": {"name": "r²SCAN on a slab", "program": "dft"}, "notes": ["The cut breaks 8.2 Ba–O (2.65 to 2.96 Å) and 5.5 Pd–O (2.00 to 2.03 Å) bonds per nm², for the two new faces together.", "The slab's two sides differ, so its energy and stress are their means, and any pair of numbers is in the order of the terminations.", "The slab is bare and stoichiometric. A learned potential (PET-OMat) chose its cut.", "The remaining notes are on the crystal's structure and ground state.", "In our tests on compounds of Rh, Ir, Pd, Pt or Au with oxygen or a halogen, the gap in r²SCAN was typically 30 to 50% narrower than HSE06's, which may itself be too wide."], "caution": "Some of these results are doubtful; see the notes after them.", "structure": {"origin_choice": 2, "cell": {"a": 5.927, "c": 10.767}, "sites": [["Ba", "4a", 0, 0.75, 0.125], ["Pd", "8d", 0, 0, 0.5], ["O", "4b", 0, 0.25, 0.375], ["O", "8e", 0, 0.25, 0.1212]], "relaxed_in": "r²SCAN", "starting_structure": "a guess, made by putting other elements into another crystal's structure, and relaxing or resizing it with learned potentials", "slab": {"atoms": 36, "thickness_A": 15.6, "surface_cell": {"a": 5.93, "b": 6.82, "gamma": 115.7}}}, "values": {"mean_surface_energy_J_per_m2": null, "ionisation_energy_eV": null, "electron_affinity_eV": null}, "ground_state": {"method": "r²SCAN", "program": "dft", "energy_above_hull_meV_per_atom": 9, "magnetic_order": "none"}, "notes_on_the_results": {"notes": ["As cut, the slab has an electric field inside, from a polar cut or from charge that passes between its sides, and it wasn't relaxed. Another termination of this face needn't have one. Such a field tilts a slab's levels, and makes its energy depend on its thickness. So its figures are unreliable, and none is given as a value.", "The remaining notes are on the crystal's structure and ground state.", "The crystal's relaxation began in space group P4_12_12 with 24 atoms in the primitive cell, and ended within 0.03 Å of the higher symmetry of space group I4_1/amd."], "on_the_method": {"known_error": "None applies, since it gives no value."}}, "run_times": {"this_property": ["The learned potential PET-OMat, first guess at the structure, which DFT may not use (12 atoms): 10 s on 4 vCPUs (AMD EPYC).", "The learned potential PET-OMat, screening and relaxations of candidate slabs, 4 runs (at most 128 atoms): from 1.7 min (1 face) to 7.7 min (12 faces) on 16 vCPUs (AMD EPYC), summing to 13 min.", "r²SCAN single point, 12 runs: from 12 s (48 atoms, 6 k-points, cell with vacuum) to 1.7 min (72 atoms, 40 k-points, cell with vacuum) on 16 vCPUs, summing to 10 min.", "r²SCAN single point, 7 runs: from 7 s (12 atoms, 80 k-points) to 95 s (36 atoms, 9 k-points, cell with vacuum) on 4 vCPUs, summing to 3.6 min.", "r²SCAN relaxation in a fixed cell, 7 runs (cell with vacuum): from 9 s (24 atoms, 9 k-points, 7 steps) to 4.8 min (72 atoms, 24 k-points, 6 steps) on 16 vCPUs, summing to 9.2 min.", "r²SCAN single point with band energies, 3 runs (cell with vacuum): from 50 s (60 atoms, 9 k-points, bands at 20 k-points) to 6.7 min (72 atoms, 40 k-points, bands at 17 k-points) on 16 vCPUs, summing to 9.3 min.", "r²SCAN single point with band energies (12 atoms, 75 k-points, bands at 1 k-point): 13 s on 4 vCPUs (Intel Xeon).", "HSE06 single point with band energies (12 atoms, 75 k-points, bands at 3 k-points): 42 s on 16 vCPUs (Intel Xeon).", "HSE06 single point, 3 runs (cell with vacuum): from 33 s (36 atoms, 4 k-points) to 2.1 min (48 atoms, 6 k-points) on 16 vCPUs, summing to 3.5 min.", "Together these used 13 vCPU-hours.", "These runs were for 5 cuts of its faces together."]}}